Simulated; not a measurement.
{"series": "the Ga 2p line of Ga that is bonded to three N and one O at an interface, from that of the Al₀.₂₅Ga₀.₇₅N there, by the stack", "what_changes": "the stack, and the atom's own place and strain", "about": "These values are gathered from the members' own records, and the series may have further members that aren't given here. A pair of members is compared in the methods that have both. The methods disagree on it if two put it in opposite orders, each by more than any stated margin, and it's otherwise too close to tell if one is within that margin. Signs are counted likewise. A percentage is null where the mean size is within the margin. Agreement between methods doesn't show that they're right.", "quantities": [{"quantity": "its shift, in eV", "methods_and_checks": ["XPS binding energies by ΔSCF in VASP 6.6.1, with plane waves to 420 eV and PAW potentials, in the screened hybrid HSE06, the meta-GGA r²SCAN and the GGA PBEsol, each self-consistent. A binding energy is the total energy with one core electron taken from one atom, less the ground state's, with the atoms held. The valence electrons relax about the hole. The hole is spherical and has no spin, and the other core electrons are frozen, so there are no multiplets, spin–orbit splittings, satellites or widths. The structures were relaxed beforehand in our DFT code's HSE06. The runs have the one k-point (¼, ¼, ¼). The electron leaves the cell, and the hole's periodic images are removed by this study's own solution of Komsa and Pasquarello's model, with the layers' calculated optical permittivities. That leaves a lone hole at its nearest interface, with the thick layer on each side going on for ever, and with any layer of under 8.5 Å between them as it is. No layer has free carriers. Each binding energy is calculated as a difference from the same line in a gas. A shift uses no measured value. The valence edge of Al₀.₂₅Ga₀.₇₅N is its bulk's, at the layer's middle in the clean stack, in each functional's own bands, and a crystal's includes spin–orbit coupling. Its distance from this cell's last filled level is our DFT code's, with r²SCAN's for PBEsol. A measurement from the Fermi level is higher by that level's height over the edge. Against measurements, this study's HSE06 values (r²SCAN's at metals) were off on average by 0.32 eV (28.4%) in 55 shifts of atoms at interfaces or defects (with the right sign in 50 of the 51 of 0.3 eV or more), 0.33 eV (12.1%) in 16 shifts between layers (with the right sign in 16 of the 16 of 0.3 eV or more) and 0.42 eV (42% of a typical shift of 1 eV) in 38 lines counted from another element's or from a metal's Fermi level. Our marks are 25% with nine right signs in ten for each of the first two groups, and 0.5 eV for the third. By those, the first misses. Without GeO₂'s values, whose miss led us to change Ge's PAW file, the first group was 0.29 eV (26.6%) off, and the first misses. 49 more measured values have no calculated one. A measured peak's assignment to a bonding is itself often inferred, and some were measured on another shell, as Ga's and Ge's 3d. Of the shifts in the first two groups, Ga's 6 were 0.39 eV (55%) off, too small. As a test of the frozen core, HSE06's shifts between gas molecules were set against all-electron ΔSCF in PySCF: Ga 2p was, on average over 2 shifts, 0.08 eV (5%) too large. Each value is one atom's, in one small model, and atoms of one bonding differ by a few tenths of an eV in a glass. The core is frozen but for the hole."], "members": [{"member": "Ga138 in a stack of Al₂O₃ on Al₀.₂₅Ga₀.₇₅N(0001), 1.1 Å into the Al₀.₂₅Ga₀.₇₅N from interface 1", "note": "The disorder of so small a cell leaves a built-in field of about 0.6 V/nm in the film, in HSE06, which shifts its levels with depth. The Al₂O₃ has partly ordered, following the crystal, with its O in five planes, so it is no true glass, though its band edges are taken as the glass's.", "HSE06": 0.21, "r²SCAN": 0.21, "PBEsol": 0.19}, {"member": "Ga143 in a stack of SiO₂ on the polar faces of Al₀.₂₅Ga₀.₇₅N, 0.5 Å into the Al₀.₂₅Ga₀.₇₅N from interface 1", "HSE06": 0.26, "r²SCAN": 0.23, "PBEsol": 0.21}], "agreement": {"margin": 0.1, "all methods": {"on_each_member's_sign": {"agree": 2, "disagree": 0}, "on_each_pair's_order": {"agree": 0, "disagree": 0, "too_close_to_tell": 1}}, "r²SCAN against HSE06": {"on_each_member's_sign": {"agree": 2, "disagree": 0}, "on_each_pair's_order": {"agree": 0, "disagree": 0, "too_close_to_tell": 1}, "mean_difference": -0.015, "mean_absolute_difference_as_percent_of_the_mean_size": 6.4, "mean_absolute_difference_in_changes_between_members_as_percent_of_their_mean_size": null}, "PBEsol against HSE06": {"on_each_member's_sign": {"agree": 2, "disagree": 0}, "on_each_pair's_order": {"agree": 0, "disagree": 0, "too_close_to_tell": 1}, "mean_difference": -0.035, "mean_absolute_difference_as_percent_of_the_mean_size": 14.9, "mean_absolute_difference_in_changes_between_members_as_percent_of_their_mean_size": null}}}]}